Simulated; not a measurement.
{"formula": "Pm(SO4)F", "space_group": "Pnma", "property": "effective masses", "method": {"name": "r²SCAN without spin–orbit coupling or phonons, as the bare bands' conductivity masses, averaged over each edge's carriers at 300 K", "program": "Our DFT code and BoltzTraP2 26.3.1"}, "notes": ["A carrier's mass is the harmonic mean over directions.", "The distance to the next band is the least at one k-point, among the states within 0.1 eV of the edge.", "Real 4f levels, which are left out, can lie within the gap, and then take the place of a band edge.", "Coordinates of k are in the reciprocal axes of the conventional cell.", "The remaining notes are on the crystal's structure and ground state.", "Pm is calculated as trivalent, with its 4f electrons held in the core, so their moment and levels are left out. Its PAW file is pslibrary's, regenerated with an added f projector that was set by agreement with VASP.", "The gap in r²SCAN is usually too narrow, but the 4f levels that are left out, above all Pr's and Tb's, can really lie inside a wide gap, and make the real one narrower still."], "caution": "Some of these results are doubtful; see the notes after them.", "structure": {"cell": {"a": 8.572, "b": 7.14, "c": 6.499}, "sites": [["Pm", "4c", 0.0542, 0.25, 0.1483], ["S", "4c", 0.4089, 0.25, 0.8115], ["O", "4c", 0.0166, 0.25, 0.5151], ["O", "4c", 0.2463, 0.25, 0.8752], ["O", "8d", 0.0589, 0.5855, 0.1744], ["F", "4c", 0.2928, 0.25, 0.2994]], "relaxed_in": "r²SCAN", "starting_structure": "a guess, made by putting other elements into another crystal's structure, and relaxing or resizing it with learned potentials"}, "values": {"electron_mass_mₑ": 1.4, "electron_masses_by_direction_mₑ": {"along c": 1.1, "along a": 1.4, "along b": 2.1}, "electron_density_of_states_mass_mₑ": 2.3, "effective_density_of_conduction_states_at_300_K_per_cm3": 8.5e+19, "conduction_bottom_at": "near k = (0, 0.36, 0)", "distance_to_the_next_conduction_band_eV": 0.0, "hole_mass_mₑ": 14, "hole_masses_by_direction_mₑ": {"along a": 9.5, "along c": 14, "along b": 27}, "hole_density_of_states_mass_mₑ": 14, "effective_density_of_valence_states_at_300_K_per_cm3": 1.3e+21, "valence_top_at": "Γ", "distance_to_the_next_valence_band_eV": 0.0}, "ground_state": {"method": "r²SCAN", "program": "our DFT code", "energy_above_hull_meV_per_atom": 1, "magnetic_order_without_4f_moments": "none"}, "notes_on_the_results": {"on_the_method": {"known_error": "We have no test on bands as narrow as its holes', whose masses depend strongly on the functional, and whose real carriers often hop as small polarons."}}, "run_times": {"this_property": ["Our DFT code, r²SCAN single point with band energies, 5 runs (28 atoms, 24 k-points): from 16 s (bands at 36 k-points) to 63 s (bands at 320 k-points) on 16 vCPUs (Intel Xeon), summing to 2.9 min.", "Our DFT code, r²SCAN single point with band energies (28 atoms, 24 k-points, bands at 1 k-point): 21 s on 4 vCPUs (Intel Xeon).", "BoltzTraP2, band interpolation and Boltzmann transport (28 atoms, 15 bands, 455 irreducible k-points): 5 s on 4 vCPUs (AMD EPYC).", "Together these used 48 vCPU-minutes."]}}